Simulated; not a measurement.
{"film": "amorphous SnO₂", "defect": "an oxygen vacancy", "series": "Oxygen vacancies in amorphous SnO₂, from site to site", "method": "Plane-wave PAW DFT in our DFT code, at the one k-point (¼, ¼, ¼) and at the film's own fixed lattice. r²SCAN found the structures, with the middle of a smooth cutoff at 330 eV in the searches and then at 540 eV. HSE06, DD-PBE0 and HISS are single points at those structures, at 510 eV. DD-PBE0 has 1/ε∞ = 0.259 of exact exchange, by the film's calculated ε∞, and HISS is a double range-separated hybrid. An even number of electrons was relaxed without spin, and then tested for a lower magnetic state in r²SCAN, but in the hybrids only at saddles with a narrow gap. \"HSE06, relaxed\" is no single point, but has each structure converged again in HSE06. At each charge DFT relaxed starting structures about the site, and for a full shell that stayed there a learned potential proposed more. The lowest form at the site was taken, which needn't be the lowest in the cell. Where hops were searched, it then settled, step by step, into any lower minimum that it reaches with its electrons kept, either over less than 0.2 eV or, if that minimum is no hop away, by a way no higher than its lowest hop. Values are for the settled form unless they say otherwise. A vacancy lies at that O site of the perfect film which is left over when all O are matched to those by the least movement, so it can move while trapped electrons stay on some of the same metals. An ionised one often settles at another site, and its main level then includes that move. Annealing, which wasn't done, would let an ionised one find lower sites and the glass close up further about it, and so raise its levels. Where no other start held two electrons, some moved metals or an O by 1 to 3 Å to make room for them, and how fast such a form arises is unknown. A hop moves an O or H by over 1.5 Å to another site, or changes what an H is bonded to. It keeps any trapped electrons at every minimum and saddle on its way, and in r²SCAN has a barrier back of at least 0.15 eV. Its barrier is r²SCAN's highest saddle over the start, with no zero-point energy or correction for images. Where it has several, those within 0.1 eV of that one were tested too, and some lower ones, as where its prefactor is large. Its rate adds the waiting time over any of them that lengthens the wait by a quarter or more in some method. An untested one may still be the slowest. A rate is along that one way, and counts no time in any minimum but the start. A hop's end may fall further. A single hop may be undone, so these aren't the activation energies of diffusion. Climbing-image nudged elastic bands (NEBs) ran towards the likeliest neighbouring minima. A saddle was sought at each hump, and any that converged was relaxed down both sides, until saddles, or NEBs with no hump, joined the two ends, or a few rounds had run. The lowest hops found are given, with each sort of end in turn. Rates are from harmonic transition-state theory with quantum modes and no thermal expansion, times Skodje and Truhlar's tunnelling factor for a parabolic barrier. A prefactor is one saddle's rate divided by exp(−barrier/kT), so it includes the zero-point energy, which the barrier leaves out. Every method's rate has r²SCAN's prefactor, in which any other mode within 15 cm⁻¹ of zero counts as 15. The modes are the whole cell's, at the lower cutoff. Structures and charges are r²SCAN's. A metal counts as bonded to O and to H within 2.6 and 2.35 Å for Sn. A bond to O is broken or made if it passes that by 0.15 Å on both sides. Coordinates are in Å from the O, the vacant site, the H or the middle of two H.", "film's_making": "The film is modelled by 6 cubic and periodic cells of 156 atoms, with no surface and no hydrogen of their own. They're fully oxidised (Sn at +4), so no cation dopes them, and they have no carriers. A learned potential cooled each from a melt, at 30 K/ps from 1,900 to 700 K, at no pressure. r²SCAN relaxed the cells to zero pressure, though a cube keeps a shear stress, mostly of 1 to 2 GPa, and aged them: it put a vacancy (neutral, and +2) or a proton at each O, or a hydride beside each metal atom, relaxed, undid that and relaxed again, and kept forms that were over 0.04 eV lower with no O–O or metal–metal bond. A wider search can still find lower ones. A sputtered or ALD film isn't made so, and its structure may differ.", "known_errors": "A random sample of defects was repeated, across some tens of amorphous oxides of In or Sn with various other cations. At the same structures, 55 r²SCAN barriers differed in VASP by 0.04 eV (root mean square; 5% of their mean). Against the RPA at the same structures, 227 barriers differed by 14% of their mean in r²SCAN, 8% in HSE06, 7% in DD-PBE0 and 18% in HISS (root mean squares). On average r²SCAN's were 7% lower, and HISS's 7% higher. The following tests are of the same methods in amorphous In–Ga–Zn oxides, and not in this film. At 34 sites r²SCAN's search was repeated with twice the effort and another seed. Of their 50 lowest barriers, 37 stayed within 0.05 eV. The rest moved by a median of 24%, and three several-fold, mostly as the defect began in another form. At the full cutoff and with opposite finite differences, 12 hops' r²SCAN prefactors moved by 0.08 of a decade (root mean square; 20%), but the harmonic approximation itself wasn't tested. Converged again in cells eight times as large, in r²SCAN at the lower cutoff, 61 barriers moved by 0.10 eV (root mean square; 12% of their mean), and most where the defect rearranges the film widely. Nine more had saddles whose filled level lay over r²SCAN's conduction edge or within 0.3 eV of it, and at least four of those ionised. Even with their electrons kept at the defect, the nine fell by 25% on average (17% in HSE06 at those structures), and two by over 75%. ", "lab_check": "Nothing that this method gives for defects in this film has been checked against measurements. Against six measured amorphous oxides with Sn or Mg, HSE06's gaps were on average 31% too narrow, and HISS's and DD-PBE0's 12 and 15% off (root mean squares). What follows is of the same method in oxides of In, Ga and Zn alone. We found no measured barrier or rate that is known to be this defect's, so these values are unchecked. Models of films' anneals and transistors' drift that were built on like calculations have missed their tests against measurements.", "cell": {"atoms": "Sn52 O104", "side_Å": 12.68, "film's_density_g/cm³": 6.41}, "site": "cell 1, site 103 (Sn3), an O that was chosen at random, apart from its cell's others", "charges": [{"charge": "+2", "start": {"vacant_O_site_in_the_perfect_film,_which_isn't_the_chosen_one": {"its_metals_(and_how_many_O_each_has)": "Sn at 2.03 Å (6 O), Sn at 2.10 Å (6 O), Sn at 2.12 Å (6 O)", "Bader_charge_e": -1.3, "electron's_potential_energy_over_the_mean_at_O_eV": 0.13}}, "search": "20 relaxations at neighbouring places, 62 NEBs and 70 saddles", "hops": [{"hop": "the vacancy moves", "saddles_on_the_way": 5, "at_the_highest": "a rearrangement on the way", "film's_change": {"furthest_move": "O by 2.33 Å", "move_over_0.5_Å": "1 O and 3 Sn", "bonds_broken": "4 Sn–O", "bonds_made": "4 Sn–O"}, "saddle": {"its_unstable_mode_moves_most": "O", "moving_O's_metals": "Sn at 1.95 Å (5 O), Sn at 2.04 Å (6 O)", "atoms_within_3.5_Å_of_the_moving_O_xyz": "O 0.00 0.00 0.00; Sn -0.85 -1.76 -0.08; Sn 0.80 1.85 0.28; O -1.11 2.47 0.24; O -1.25 -1.67 1.90; O -2.70 -0.73 -0.42; O 2.61 1.07 -0.36; Sn -2.59 1.23 -0.19; O 1.71 1.16 2.07; O 1.38 -0.41 -2.65; O 0.70 2.38 -1.77; O -2.54 0.77 1.81; O -1.01 -2.37 -2.01; Sn 3.15 -0.22 1.16", "imaginary_wavenumber_cm⁻¹": 91}, "end": {"metals_about_the_emptied_site": "Sn3"}, "end_over_the_start_eV": {"r²SCAN": 0.14, "HSE06": 0.15, "DD-PBE0": 0.14, "HISS": 0.13, "HSE06, relaxed": 0.17}, "barrier_eV": {"r²SCAN": 0.33, "HSE06": 0.43, "DD-PBE0": 0.44, "HISS": 0.5, "HSE06, relaxed": 0.48}, "barrier's_range_across_methods": {"eV": 0.17, "percent_of_their_mean": 40}, "zero-point_change_eV": -0.04, "rates": {"100 °C": {"prefactor_THz": 12.0, "log10_of_the_rate_per_second": {"r²SCAN": 8.7, "HSE06": 7.2, "DD-PBE0": 7.2, "HISS": 6.4, "HSE06, relaxed": 6.6}, "range_in_decades": 2.3}, "250 °C": {"prefactor_THz": 11.0, "log10_of_the_rate_per_second": {"r²SCAN": 9.9, "HSE06": 8.9, "DD-PBE0": 8.8, "HISS": 8.2, "HSE06, relaxed": 8.4}, "range_in_decades": 1.7}, "400 °C": {"prefactor_THz": 9.8, "log10_of_the_rate_per_second": {"r²SCAN": 10.6, "HSE06": 9.8, "DD-PBE0": 9.7, "HISS": 9.3, "HSE06, relaxed": 9.4}, "range_in_decades": 1.3}}}, {"hop": "the vacancy moves", "saddles_on_the_way": 4, "film's_change": {"furthest_move": "O by 2.32 Å", "move_over_0.5_Å": "7 O and 3 Sn", "bonds_broken": "7 Sn–O", "bonds_made": "6 Sn–O"}, "saddle": {"its_unstable_mode_moves_most": "O", "moving_O's_metals": "Sn at 2.04 Å (5 O), Sn at 2.05 Å (6 O)", "atoms_within_3.5_Å_of_the_moving_O_xyz": "O 0.00 0.00 0.00; Sn -1.35 0.77 -1.32; Sn 0.12 1.22 1.64; O -1.61 1.90 0.67; Sn -0.28 -2.16 1.49; O 0.07 -0.53 2.67; O 2.25 0.73 1.46; Sn 2.73 0.45 -0.53; O -0.81 -0.58 -2.66; O 1.78 2.09 -1.12; O -2.99 -0.31 -0.94; O -0.45 -3.12 -0.32; O 1.78 -2.11 1.62; O 2.34 -0.15 -2.47; O 0.79 3.13 1.34", "imaginary_wavenumber_cm⁻¹": 117}, "end": {"metals_about_the_emptied_site": "Sn3"}, "end_over_the_start_eV": {"r²SCAN": -0.78, "HSE06": -0.62, "DD-PBE0": -0.62, "HISS": -0.51, "HSE06, relaxed": -0.57}, "barrier_eV": {"r²SCAN": 0.46, "HSE06": 0.57, "DD-PBE0": 0.58, "HISS": 0.71, "HSE06, relaxed": 0.61}, "barrier's_range_across_methods": {"eV": 0.24, "percent_of_their_mean": 42}, "zero-point_change_eV": -0.04, "rates": {"100 °C": {"prefactor_THz": 16.0, "log10_of_the_rate_per_second": {"r²SCAN": 6.9, "HSE06": 5.5, "DD-PBE0": 5.4, "HISS": 3.6, "HSE06, relaxed": 5.0}, "range_in_decades": 3.3}, "250 °C": {"prefactor_THz": 14.0, "log10_of_the_rate_per_second": {"r²SCAN": 8.7, "HSE06": 7.7, "DD-PBE0": 7.6, "HISS": 6.3, "HSE06, relaxed": 7.3}, "range_in_decades": 2.4}, "400 °C": {"prefactor_THz": 14.0, "log10_of_the_rate_per_second": {"r²SCAN": 9.7, "HSE06": 8.9, "DD-PBE0": 8.8, "HISS": 7.8, "HSE06, relaxed": 8.6}, "range_in_decades": 1.8}}}, {"hop": "the vacancy moves", "saddles_on_the_way": 5, "film's_change": {"furthest_move": "O by 2.52 Å", "move_over_0.5_Å": "10 O and 4 Sn", "bonds_broken": "5 Sn–O", "bonds_made": "9 Sn–O"}, "saddle": {"its_unstable_mode_moves_most": "O", "moving_O's_metals": "Sn at 1.93 Å (6 O), Sn at 1.93 Å (6 O)", "atoms_within_3.5_Å_of_the_moving_O_xyz": "O 0.00 0.00 0.00; Sn -0.85 -1.70 0.31; Sn 1.57 0.79 -0.80; O 0.36 2.46 -1.02; O -2.32 -0.65 1.28; O 0.59 -1.93 1.89; O 1.77 -0.74 -2.21; O 0.19 -2.79 -1.04; O 2.18 1.94 0.77; O 0.01 0.47 3.01; O -1.23 -0.53 -2.99; Sn 0.66 3.23 0.87; Sn 1.68 -0.61 2.91; O -2.64 1.97 -1.07", "imaginary_wavenumber_cm⁻¹": 39}, "end": {"metals_about_the_emptied_site": "Sn2"}, "end_over_the_start_eV": {"r²SCAN": 0.12, "HSE06": 0.15, "DD-PBE0": 0.15, "HISS": 0.23, "HSE06, relaxed": 0.19}, "barrier_eV": {"r²SCAN": 0.5, "HSE06": 0.51, "DD-PBE0": 0.51, "HISS": 0.6, "HSE06, relaxed": 0.55}, "barrier's_range_across_methods": {"eV": 0.11, "percent_of_their_mean": 20}, "zero-point_change_eV": -0.01, "rates": {"100 °C": {"prefactor_THz": 3.0, "log10_of_the_rate_per_second": {"r²SCAN": 5.8, "HSE06": 5.6, "DD-PBE0": 5.5, "HISS": 4.4, "HSE06, relaxed": 5.0}, "range_in_decades": 1.4}, "250 °C": {"prefactor_THz": 3.1, "log10_of_the_rate_per_second": {"r²SCAN": 7.7, "HSE06": 7.6, "DD-PBE0": 7.5, "HISS": 6.7, "HSE06, relaxed": 7.2}, "range_in_decades": 1.0}, "400 °C": {"prefactor_THz": 3.1, "log10_of_the_rate_per_second": {"r²SCAN": 8.8, "HSE06": 8.7, "DD-PBE0": 8.6, "HISS": 8.0, "HSE06, relaxed": 8.4}, "range_in_decades": 0.8}}}]}, {"charge": "0", "start": {"vacant_O_site_in_the_perfect_film": {"its_metals_(and_how_many_O_each_has)": "Sn at 2.06 Å (6 O), Sn at 2.07 Å (6 O), Sn at 2.22 Å (6 O)", "Bader_charge_e": -1.28, "electron's_potential_energy_over_the_mean_at_O_eV": -0.08}, "trapped_electrons": {"of_the_highest_filled_level": "Sn with 4 O has 33% (and gains 0.97 e)"}}, "search": "14 relaxations at neighbouring places, 22 NEBs and 22 saddles", "ionising": "It can give electrons to the conduction band. In r²SCAN the lowest such way found has its top 0.11 eV over the start. That is only an upper bound, and has no rate, since the band lies well over its true edge at this k-point.", "hops": "None with a converged saddle and its electrons trapped all the way was found within about 3.5 eV, which doesn't show that there is none.", "notes": ["The search went on past any minimum in which its electrons stayed on the same two metals, or in the same lone pair of a Sn, Sb or Ge, and counted that as its own site."]}], "note_on_the_runs": "A run of rough relaxations has up to four, with the time of all and the steps of the longest.", "run_times": ["rough r²SCAN relaxations of a search, in our DFT code, 11 runs (155 atoms): 126 to 2,730 s each on 4 vCPUs (AMD EPYC, Intel Xeon).", "rough r²SCAN bands, with their saddles and descents, in our DFT code, 84 runs (155 atoms): 209 to 7,654 s each on 4 vCPUs (AMD EPYC, Intel Xeon).", "r²SCAN saddle search and single point, in our DFT code, 4 runs (155 atoms): 216 to 763 s each on 8 vCPUs (AMD EPYC, Intel Xeon).", "single points in HSE06, DD-PBE0, HISS, with the search for lower states, in our DFT code, 6 runs (155 atoms): 33 to 57 s each on one H100.", "HSE06 saddle search and single point, in our DFT code, 3 runs (155 atoms): 26 to 39 s each on one H100.", "r²SCAN relaxation and single point, in our DFT code, 3 runs (155 atoms): 160 to 485 s each on 8 vCPUs (AMD EPYC, Intel Xeon).", "HSE06 relaxation and single point, in our DFT code, 3 runs (155 atoms): 19 to 28 s each on one H100.", "the whole cell's rough r²SCAN force constants, by finite differences, in our DFT code, 5 runs (155 atoms): 143 to 172 s each on one H100.", "single points in r²SCAN, HSE06, DD-PBE0, HISS, with the search for lower states, in our DFT code, 3 runs (155 atoms): 36 to 57 s each on one H100."]}